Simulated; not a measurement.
{"formula": "NaMg2IO6", "space_group": "Pnnm", "property": "Bader charges", "method": {"name": "r²SCAN, with Bader's analysis of the density", "program": "our DFT code", "known_error": "In our tests on over 100 crystals, our DFT code's and VASP's mean charges of an element differed by 0.01 e in the median, and by about 0.3 e at most, in perchlorates, where our DFT code's match a calculation with all the electrons."}, "notes": ["A Bader charge is not an oxidation state: in a salt it's usually smaller, and in an alloy it also counts how the atoms share the space.", "Our own script averages the atoms' charges, and gives any maximum of the density on a bond between two like atoms of a non-metal or metalloid to those atoms.", "The values leave out spin–orbit coupling.", "The remaining notes are on the crystal's structure and ground state.", "The gap in r²SCAN is typically 20 to 30% too narrow, by our tests."], "structure": {"cell": {"a": 5.214, "b": 5.381, "c": 8.169}, "sites": [["Na", "2a", 0, 0, 0], ["Mg", "4f", 0, 0.5, 0.2059], ["I", "2b", 0, 0, 0.5], ["O", "4g", 0.1913, 0.3342, 0], ["O", "8h", 0.1479, 0.2068, 0.3373]], "relaxed_in": "r²SCAN", "starting_structure": "a guess, made by putting other elements into another crystal's structure, and relaxing or resizing it with learned potentials"}, "values": {"mean_charges_e": {"Na": 0.89, "Mg": 1.77, "I": 3.69, "O": -1.35}, "mean_basin_volumes_Å3": {"Na": 8.3, "Mg": 4.9, "I": 8.2, "O": 14.7}}, "ground_state": {"method": "r²SCAN", "program": "our DFT code", "energy_above_hull_meV_per_atom": 0, "magnetic_order": "none"}, "run_times": {"this_property": ["Our DFT code, r²SCAN single point with Bader charges (20 atoms, 180 k-points): 50 s on 4 vCPUs (Intel Xeon)."]}}